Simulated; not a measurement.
{"property": "migration barrier, by several methods", "host": "Ge", "host_structure": "diamond-cubic", "defect": "interstitial S", "charge": 0, "unpaired_electrons": 0, "definition": "The highest point of the lowest path that was found on which the guest can travel without end in at least one direction, counted from the defect's lowest form (a form is a relaxed local minimum), at a fixed charge and spin. As for diffusion in equilibrium, the path needn't pass through that form, though a guest that starts there has to get out of it first. The guest may take a host atom's site while that atom stays beside it (within 3.3 Å for the lowest form, unless the path has a lower one, and about 4.7 Å on the way, or 0.3 Å more in the larger cell). It leaves out the energy to form the defect, and any trapping at others. That path is r²SCAN's, for travel in all three dimensions. A rough first look in r²SCAN tried the charges +2, 0 and −2, and set aside +2 and −2, for which it had no lowest form that held its carriers. This one was taken as the only one left. It needn't be the stable one at a given Fermi level.", "in_every_method": "The structures are r²SCAN's, in fixed supercells on the host's r²SCAN lattice, and the other methods' values are at those. A method shares the doubts of those that it builds on. There is no zero-point, thermal or spin–orbit term, and the two functionals have no added dispersion term. The values are for supercells with no spin polarisation, and a state with opposite moments on two parts of the defect can be lower.", "check_against_measurements": "The measured barriers were of guests and vacancies, mostly in silicon, all under 2.1 eV, and none of a halogen. RPA+ and CCSD(T) came no nearer than r²SCAN. The search can miss a lower form or path, which no later method would mend, and a measured barrier can include trapping or be along a harder direction.", "methods": [{"method": "r²SCAN", "program": "dft", "how": "Plane-wave PAW DFT, on the host's r²SCAN lattice, with the supercell fixed and all atoms free. Forms were relaxed from many starts and joined by climbing-image elastic bands, in r²SCAN at 420 eV, in 64 sites with 2×2×2 k-points. The search then went on from its low forms and hops in 216 sites with one mean-value k-point. In all it took 67 relaxations and 81 bands in r²SCAN. r²SCAN's barrier is from single points on the deciding structures, at 520 eV with 2×2×2 k-points. Those runs were made earlier, and aren't among the times below.", "known_error": "It missed 20 measured barriers in covalent semiconductors by 0.11 eV on average (at worst 0.75 too low).", "barrier_eV": 1.43}, {"method": "HSE06", "program": "dft", "how": "r²SCAN's value, plus the change from r²SCAN to HSE06 in self-consistent single points, in 64 sites at 520 eV with 2×2×2 k-points.", "known_error": "It missed 20 measured barriers in covalent semiconductors by 0.14 eV on average (at worst 0.76 too low).", "barrier_eV": 1.57}, {"method": "RPA+ on r²SCAN's orbitals", "program": "dft", "how": "r²SCAN's value, plus the change from r²SCAN to exact exchange with random-phase correlation and a local short-range correction, evaluated once on r²SCAN's orbitals. That is for the whole cell of 64 sites at 500 eV, without the cores' correlation, at the one k-point (½, ½, 0).", "known_error": "It missed 19 measured barriers in covalent semiconductors by 0.11 eV on average (at worst 0.78 too low). Another k-point moved its change by up to 0.24 eV in a test with a small gap, and by 0.03 or less in four others.", "barrier_eV": 1.44, "each_run_with_its_scf": ["34.8 minutes on 32 vCPUs, with 26 GiB", "37.3 minutes on 32 vCPUs, with 26 GiB"]}, {"method": "RPA+ on HSE06's orbitals", "program": "dft", "how": "HSE06's value, plus the change from HSE06 to exact exchange with random-phase correlation and a local short-range correction, evaluated once on HSE06's orbitals. That is for the whole cell of 64 sites at 500 eV, without the cores' correlation, at the one k-point (½, ½, 0).", "known_error": "It missed 20 measured barriers in covalent semiconductors by 0.11 eV on average (at worst 0.77 too low). Other k-points moved its change by up to 0.05 eV in five hops in Si and Ge.", "doubts": ["Some of these results are doubtful; see the notes after them."], "barrier_eV": 1.51, "each_run_with_its_scf": ["45.9 minutes on 32 vCPUs, with 33 GiB", "52.9 minutes on 32 vCPUs, with 33 GiB"], "notes_on_the_results": {"doubts": ["The program warned of gap_may_close, as given below."]}}, {"method": "CCSD(T) embedded in RPA+", "program": "dft", "how": "The value in RPA+ on HSE06's orbitals, plus the change when coupled cluster with singles, doubles and perturbative triples replaces it for 88 electrons on and around 1 S and 5 Ge, in the same cell and at the same k-point. It keeps about 8 to 11 virtual natural orbitals for each occupied one, with an MP2 correction for more. The rest of the crystal stays in RPA+.", "known_error": "It missed 20 measured barriers in covalent semiconductors by 0.11 eV on average (at worst 0.73 too low). A larger region or more virtual orbitals moved it by up to 0.03 eV in five simple closed-shell hops.", "doubts": ["Some of these results are doubtful; see the notes after them."], "barrier_eV": 1.52, "each_run_with_its_scf_and_rpa": ["154.4 minutes on 60 vCPUs, with 55 GiB", "147.3 minutes on 60 vCPUs, with 56 GiB"], "notes_on_the_results": {"doubts": ["The program warned of gap_may_close, as given below."]}}], "warnings_in_those_runs": {"gap_may_close": "In an SCF for embedding: The band gap may be spurious or overestimated because this calculation uses exact exchange with too few k-points.", "correlation_precision": "With these settings, the correlated method runs partly below double precision."}, "structures": {"about": "r²SCAN's places in the smaller cell, in Å, of the atoms near the change, at the minimum and then at the saddle, where like atoms are paired by nearness. The saddle needn't lie beside the minimum, so the arrows needn't show a single hop, and an atom's periodic image may be nearer to the guest than the place that is shown. A star marks CCSD(T)'s region.", "unit_cell_ang": [[5.675, 0.0, 0.0], [0.0, 5.675, 0.0], [0.0, 0.0, 5.675]], "supercell_ang": [[0.0, -11.35, 0.0], [-11.35, 0.0, 0.0], [0.0, 0.0, -11.35]], "atoms": ["S* 0.00 0.00 0.00 → 0.19 0.07 0.12", "Ge* 1.14 1.84 0.30 → 0.42 2.22 -0.35", "Ge* -1.09 -0.33 -1.86 → -0.99 -0.41 -1.77", "Ge* 2.21 2.93 -1.55 → 2.30 2.99 -1.57", "Ge* -0.64 3.03 1.43 → -0.78 3.13 1.49", "Ge* 2.38 0.14 1.56 → 2.23 0.00 1.40", "Ge -2.34 -1.59 -0.16 → -2.31 -1.60 -0.10", "Ge 0.76 -1.34 2.74 → 0.75 -1.40 2.80", "Ge -0.71 -2.77 1.32 → -0.71 -2.80 1.35"]}, "run_times": ["r²SCAN single point, in the DFT code, 2 runs (65 atoms): 28 to 29 s each on 16 vCPUs (AMD EPYC).", "HSE06 single point, in the DFT code, 2 runs (65 atoms): 174 to 226 s each on 16 vCPUs (AMD EPYC).", "RPA+ single point on r²SCAN's orbitals, in the DFT code, 2 runs (65 atoms): 2,087 to 2,239 s each on 32 vCPUs (AMD EPYC).", "RPA+ single point on HSE06's orbitals, in the DFT code, 2 runs (65 atoms): 2,753 to 3,177 s each on 32 vCPUs (AMD EPYC).", "CCSD(T) within RPA+ single point on HSE06's orbitals, in the DFT code, 2 runs (65 atoms): 8,841 to 9,266 s each on 60 vCPUs (Intel Xeon)."]}